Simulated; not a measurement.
{"property": "nucleation of a metal on a surface: a small cluster, flat against heaped", "metal": "In", "atoms": 6, "substrate": "bare RuO₂(110)", "series": ["In clusters on bare RuO₂(110), by the number of atoms", "Clusters of 6 atoms on bare RuO₂(110), by the metal", "Clusters of 6 In atoms, by the substrate"], "slab": "The slab was cut from the bulk crystal, with 3 trilayers. The lowest is held at the bulk's places. Its cell has 108 atoms. This slab's lowest state is magnetic in r²SCAN+rVV10, and more weakly so in RPBE, which wasn't checked against a measurement.", "method": "Plane-wave PAW DFT, with a dipole correction, a 3×3 k-mesh and 0.15 eV of Gaussian smearing, from which the energies are extrapolated to none. PBEsol (cutoff 510 eV) chose the structures. r²SCAN+rVV10 (570 eV) and RPBE (510 eV) relaxed those again wherever they give a value, with no wider search. All are on r²SCAN+rVV10's lattice. In the DFT code each final energy had a search for lower electronic states with collinear spins, which doesn't try every magnetic order. There is no spin–orbit, zero-point or thermal term, and no vibrations were calculated. The free atom is in each method's lowest state, which needn't be the real atom's.", "search": "The learned potentials PET-MAD-S v1.6.0 and PET-OMat-S v1.0.0 (with D3) and a third one relaxed 510 random, grown and altered starts, and any that split or came within 4.3 Å of its periodic image was dropped. PBEsol at 450 eV on a 2×2 k-mesh shifted off Γ began to relax 16 of their low structures, and went on with 7, of which 4 had the full settings. A potential also chose some of the relaxations' steps, but every structure here ends on DFT's own forces (at most 0.06 eV/Å, or 0.08 in the other relaxed methods).", "definitions": "A cluster is heaped if an atom sits on top of others, or stands over 1.2 Å above one and clearly further from the slab, so an upright one counts. Any other is called flat, and can be tilted, puckered or even three-dimensional. Either may be a saddle. One under which a bond of the slab has parted counts apart, as reacted. Reactions, alloying and defects weren't searched for. But for their difference, the energies are of the lower of flat and heaped, and a positive binding is a gain.", "known_errors": "This method missed our own marks against measurements. In r²SCAN+rVV10, dimers' binding on metals had a median error of 47% (0.09 eV; always guessing the measured median gives 34%), too strong in 6 of 14, with the right sign in 10 of 11 changes over 0.1 eV. Lone atoms' binding, nearly all on metals, had a median error of 26% (0.53 eV; always guessing the measured median gives 15%), too strong in 21 of 26, with the right sign in 48 of 62 changes over 0.1 eV. Whether the flat cluster of six is the lower gave the observed wetting in 50 of 59 pairs, and wrongly said 'wets' in 9 and 'does not wet' in 0, while guessing that metals alone are wetted gets 50. No nitride, silica or passivated face was among these. A search of twice the effort from another seed, on 25 random pairs of this sort, ended over 0.1 eV lower for 8 of 129 structures and as much higher for 1 (by at most 1.2 eV, or 11% of that one's binding against free atoms). It found 6 forms that the first hadn't, and missed 3. With a denser mesh (and a metal one layer thicker) or a wider sheet, the binding per atom of 12 clusters of four against free atoms moved by at most 0.09 eV (2%). Heaped less flat moved by at most 0.11 eV (10% of its mean size), but for one case whose new search missed the lowest heap, by 2.0 eV.", "doubts": ["Some of these results are doubtful; see the notes after them."], "energies_eV": {"heaped less flat, for the whole cluster (positive if flat is lower)": {"PBEsol": 0.35, "r²SCAN+rVV10": 0.51}, "binding per atom, against lone adatoms": {"PBEsol": -0.09, "r²SCAN+rVV10": -0.18}, "binding of the last atom, against a lone adatom": {"PBEsol": -0.41, "r²SCAN+rVV10": -0.36}, "binding per atom, against free atoms": {"PBEsol": 2.99, "r²SCAN+rVV10": 3.11}, "binding against two clusters, of 4 and 2 atoms": {"PBEsol": -0.52, "r²SCAN+rVV10": -0.16}, "binding against two clusters, of 3 and 3 atoms": {"PBEsol": -0.42}}, "agreement_on_the_sign": {"heaped less flat, for the whole cluster (positive if flat is lower)": "all 2 methods agree", "binding per atom, against lone adatoms": "all 2 methods agree"}, "changes_of_form": ["In RPBE the flat cluster fell apart."], "structures_in_PBEsol": {"surface_cell_ang": [[11.25, 0.0], [-4.16, 10.45]], "flat": {"shape": "planar", "raised_atoms": 0, "distances_between_neighbours_ang": [2.9, 2.92, 3.47, 3.5, 3.53, 3.63, 3.67, 3.72, 3.76], "each_atom's_nearest_in_the_slab_ang": ["O 2.27, O 2.42", "O 2.21", "O 2.12", "O 2.17", "O 2.28, O 2.43", "O 2.42, O 2.43, O 2.51"], "heights_over_the_clean_slab's_highest_atom_but_H_ang": [1.56, 1.37, 1.2, 1.19, 1.55, 1.29], "largest_move_of_a_slab_atom_but_H_ang": 0.31, "bader_charge_e": 3.63, "atoms'_Hirshfeld_moments_muB": [0.0, 0.0, 0.0, 0.0, 0.0, 0.0], "moment_of_the_cell_muB": 3.5, "work_function_eV": 3.93, "binding_within_the_cluster_lifted_off_and_frozen_eV": 7.95, "binding_of_that_frozen_cluster_to_the_slab_eV": 10.01, "distance_to_its_periodic_image_ang": 5.5, "atoms_from_its_middle_ang": ["In -0.31 -3.13 0.20", "In 0.09 0.60 0.01", "In -2.29 2.25 -0.16", "In 2.47 -1.08 -0.17", "In -3.20 -1.11 0.19", "In 3.24 2.47 -0.07"], "nearest_slab_atoms_ang": ["O -1.50 3.89 -1.25", "O 3.71 0.38 -1.20", "O 1.14 2.10 -1.23", "O 0.09 -4.77 -1.33", "O -4.89 -1.38 -1.32", "O -2.37 -3.03 -1.06", "O 3.49 2.85 -2.53", "O -1.25 1.42 -2.50", "O 1.34 -0.37 -2.53", "Ru 1.94 -2.27 -2.57", "O -2.60 -0.61 -2.43", "O -0.04 -2.35 -2.43", "Ru -3.24 1.27 -2.57", "Ru -0.65 -0.49 -2.55", "Ru 2.41 1.22 -2.57", "O 3.94 -2.10 -2.50", "O -3.84 3.17 -2.51", "Ru -1.23 -3.93 -2.50", "Ru -3.63 -2.29 -2.50", "Ru -0.17 3.03 -2.50"]}, "heaped": {"shape": "three-dimensional", "raised_atoms": 1, "distances_between_neighbours_ang": [2.92, 2.99, 3.05, 3.39, 3.51, 3.52, 3.54, 3.56], "each_atom's_nearest_in_the_slab_ang": ["O 2.20, O 2.38, O 2.45", "O 2.08", "O 2.15, O 2.43", "O 2.18, O 2.50", "O 2.15", "O 4.06"], "heights_over_the_clean_slab's_highest_atom_but_H_ang": [1.23, 1.24, 1.12, 1.18, 1.26, 3.27], "largest_move_of_a_slab_atom_but_H_ang": 0.22, "bader_charge_e": 3.44, "atoms'_Hirshfeld_moments_muB": [0.0, 0.0, 0.0, 0.0, 0.0, 0.0], "moment_of_the_cell_muB": 3.0, "work_function_eV": 3.91, "binding_within_the_cluster_lifted_off_and_frozen_eV": 8.23, "binding_of_that_frozen_cluster_to_the_slab_eV": 9.38, "distance_to_its_periodic_image_ang": 5.1, "atoms_from_its_middle_ang": ["In 0.49 1.31 -0.32", "In 0.14 -2.23 -0.31", "In 3.55 -1.32 -0.43", "In -3.03 3.19 -0.37", "In -2.64 -0.30 -0.29", "In 1.50 -0.64 1.72"], "nearest_slab_atoms_ang": ["O -0.92 -3.65 -1.40", "O 5.11 -0.20 -1.39", "O -3.52 -1.87 -1.47", "O -2.53 5.00 -1.47", "O 0.04 3.21 -1.35", "O 2.52 1.58 -1.52", "O 2.81 -0.90 -2.71", "O 0.23 0.86 -2.72", "O -2.34 2.59 -2.69", "O -3.75 0.60 -2.66", "O 1.47 -2.93 -2.64", "Ru 3.44 -2.83 -2.77", "Ru 0.85 -1.02 -2.78", "Ru 1.32 2.52 -2.74", "Ru -1.74 0.73 -2.79", "Ru -4.36 2.46 -2.79", "O -1.13 -1.17 -2.68", "Ru 3.88 0.75 -2.69", "Ru -1.19 4.18 -2.67", "O 5.39 -2.64 -2.70", "O -4.93 4.35 -2.71", "Ru 0.36 -4.54 -2.69", "Ru -4.83 -1.02 -2.68", "Ru -2.22 -2.77 -2.69"]}}, "lone_adatom": {"binding_against_the_free_atom_eV": {"PBEsol": 3.08, "r²SCAN+rVV10": 3.3, "RPBE": 2.58}, "in_PBEsol": {"each_atom's_nearest_in_the_slab_ang": ["O 2.31, O 2.32"], "heights_over_the_clean_slab's_highest_atom_but_H_ang": [1.86], "largest_move_of_a_slab_atom_but_H_ang": 0.12, "bader_charge_e": 0.76, "atoms'_Hirshfeld_moments_muB": [0.0], "moment_of_the_cell_muB": 5.3, "work_function_eV": 4.72}}, "free_atom's_unpaired_electrons": {"PBEsol": 1.0, "r²SCAN+rVV10": 1.0, "RPBE": 1.0}, "clean_slab_in_PBEsol": {"work_function_eV": 5.39}, "other_runs": "Those of the lone adatom, the clean slab and the other references are in this pair's record of two atoms, and each smaller cluster's in its own.", "notes_on_the_results": {"doubts": ["With 6 In a learned potential gave a lower structure that came too near its periodic image, such as an endless chain, so a larger cell may hold a lower and longer shape.", "The clean slab is magnetic in PBEsol, r²SCAN+rVV10 and RPBE, which may be an artefact, and the energies there include whatever of that magnetism the metal quenches."]}, "run_times": ["relaxations with a learned potential, and not DFT, 5 runs (114 atoms): 1 to 45 s each on one shared H100.", "search for a cluster's structures on the learned potential PET-MAD-S v1.6.0 (114 atoms): 695 s on 8 vCPUs (Intel Xeon).", "search for a cluster's structures on the learned potential PET-OMat-S v1.0.0 (114 atoms): 547 s on 8 vCPUs (Intel Xeon).", "PBEsol points of a first look at a cluster, in the DFT code, 6 runs (114 atoms): 14 to 15 s each on one H100.", "PBEsol points of a first look at a cluster (first steps chosen on PET-MAD-S v1.6.0, corrected to them), in the DFT code, 4 runs (114 atoms): 25 to 30 s each on one H100.", "PBEsol points of a first look at a cluster (first steps chosen on PET-OMat-S v1.0.0, corrected to them), in the DFT code, 6 runs (114 atoms): 22 to 24 s each on one H100.", "PBEsol points that relax a cluster (first steps chosen on PET-OMat-S v1.0.0, corrected to them), in the DFT code, 3 runs (114 atoms): 31 to 35 s each on one H100.", "PBEsol points that relax a cluster, in the DFT code, 3 runs (114 atoms): 19 to 48 s each on one H100.", "PBEsol points that relax a cluster (first steps chosen on PET-MAD-S v1.6.0, corrected to them), in the DFT code (114 atoms): 82 s on one H100.", "PBEsol points that relax a cluster, with the search for lower states, in the DFT code (114 atoms): 54 s on one H100.", "PBEsol points that relax a cluster, with the search for lower states (first steps chosen on PET-OMat-S v1.0.0, corrected to them), in the DFT code, 3 runs (114 atoms): 81 to 92 s each on one H100.", "r²SCAN+rVV10 points that relax a cluster, with the search for lower states (first steps chosen on PET-OMat-S v1.0.0, corrected to them), in the DFT code, 2 runs (114 atoms): 83 to 84 s each on one H100.", "RPBE points that relax a cluster, with the search for lower states (first steps chosen on PET-OMat-S v1.0.0, corrected to them), in the DFT code, 2 runs (114 atoms): 70 to 108 s each on one H100.", "PBEsol single points of a cluster lifted off its slab, with the search for lower states, in the DFT code, 2 runs (6 atoms): 10 to 13 s each on one H100."]}